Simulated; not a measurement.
{"material": "C2/m NbSb₂(001) on Pm-3m SrTiO₃(100)", "family": "metals on semiconductors and insulators", "design": {"substrate": "SrTiO3", "film": "NbSb2", "fit": 1}, "method": "One abrupt interface between two stoichiometric slabs in vacuum, at 0 K, with the film strained to the substrate. Indices are on the axes of each space group's standard setting. Each crystal was relaxed beforehand in r²SCAN+rVV10 in VASP. The learned potential PET-MAD ranked its faces and endings, and with D3 chose the arrangement, and but for magnetic metals and some other magnets set the film's thinning and inner displacements and each slab's far face, which DFT holds as they are. r²SCAN+rVV10 in our DFT code (PAW, 480 eV, dipole correction) relaxed up to 6 Å on each side of the interface, and the same atoms of each slab alone, for up to three pairs of endings. The values are those of the pair with the highest work of separation less the cost of its two cuts, which is the potential's less what the bare slabs gain in DFT. Band edges are those of the unstrained bulk crystals in HSE06, plus any spin–orbit shift from r²SCAN in VASP, lined up by the atoms' potentials in each slab's middle, and followed to the interface along any field there.", "check_against_measurements": {"summary": "The barriers were compared with published measurements on 249 pairs, whatever face was measured and with a pair's two barriers related by its measured gap, and were 0.45 eV off for electrons and 0.53 for holes (root mean square), with the largest misses on wide gaps. Their differences between two substrates under one metal beat predicting none, though for electrons only narrowly without the gaps of over 5 eV, but those between two metals on one substrate didn't: they were 0.44 eV off against 0.38, though 70% of those measured at 0.2 eV or more had the right sign. The works were compared with those of 62 pairs, mostly from liquid drops on ceramics or glass and then raised by 28% (the median by which the solid metals' calculated surface energies exceed their liquids' measured surface tensions), and were 0.76 J/m² too high on average, most of all on nitrides, SiC and diamond, and their differences were worse than predicting none (1.04 against 0.54 J/m²). The dipole is unchecked. Where two metals' barriers were calculated to differ by 0.65 eV or more, the measured difference was typically a third of that, so a ranking of metals is the calculation's, and may not hold in real contacts. The 25 electron barriers that were calculated at 0.6 eV or less, with 1.5 eV or more for holes, were 0.5 eV too low on average. About a fifth of the library was added after this comparison: most of its magnets, ordered alloys and semimetals, every crystal of over 24 atoms, and those with Pr, Nd or a noble gas. Eleven electron barriers with those metals, seven of them Cr's, were then 0.77 eV off, or 0.43 without Cr on BN, which was 2.2 eV too low. Three more were stopped unfinished.", "properties": {"electron barrier": {"bar": "missed, with an error in a change of substrate of 0.63 eV, against a bar of 0.40 and 1.31 for predicting no change", "least_change_taken_as_resolved": "0.65 eV"}, "hole barrier": {"bar": "missed, with an error in a change of substrate of 0.80 eV, against a bar of 0.40 and 1.71 for predicting no change", "least_change_taken_as_resolved": "0.8 eV"}}, "failed": {"a barrier's change between two metals on one substrate": "an error of 0.44 eV, against a bar of 0.40 and 0.38 for predicting no change", "work of separation": "an error in a change of 1.04 J/m², against a bar of 0.45 and 0.54 for predicting no change"}}, "known_limit": "Against measurements of liquid metals on crystals with a gap, this method's works of separation did worse than predicting no change. They are those of ideal, clean faces, and can be many times the measured ones, above all on diamond, SiC and nitrides.", "warnings": ["Nothing tests how far the two crystals would react in time, or whether this interface could be grown. Other faces, endings or oxygen contents can give very different values."], "caution": "Some of these results are doubtful; see the notes after them.", "substrate": {"formula": "SrTiO3", "space_group": "Pm-3m", "lattice_lengths_A": [3.902, 3.902, 3.902], "face": "(100)", "cells_in_the_ending": 1, "outer_planes_before_relaxing": "TiO₂, SrO at 2.0 Å", "on_the_relaxed_bare_face": "each element's outermost atom lies at a depth of 0.0 Å for O, 0.1 Å for Ti and 1.8 Å for Sr", "hse06_gap_eV": 3.34, "r2scan_rvv10_gap_without_spin_orbit_coupling_eV": 2.27, "spin_orbit_coupling_included": true, "bare_ionisation_energy_eV": 7.14, "bare_electron_affinity_eV": 3.8}, "film": {"formula": "NbSb2", "space_group": "C2/m", "lattice_lengths_A": [10.262, 3.658, 8.371], "face": "(001)", "cells_in_the_ending": 1, "outer_planes_before_relaxing": "Nb, Sb at 0.6 Å, Sb at 2.2 Å, Nb at 2.8 Å", "on_the_relaxed_bare_face": "each element's outermost atom lies at a depth of 0.0 Å for Sb and 0.1 Å for Nb", "note": "The lattice lengths are the unstrained crystal's, and the bare levels the strained film's.", "bare_work_function_eV": 3.87}, "fit": "5 cells of NbSb₂(001) on 6 of SrTiO₃(100), with [110] along [011], in 91.4 Å² and 210 atoms; the film is strained by +2.0% and −4.6% in the plane and +1.2% along its normal", "values": {"electron_barrier_eV": 0.18, "hole_barrier_eV": 3.15, "work_of_separation_J_per_m2": 1.95, "shortest_distance_across_A": 2.09, "interface_dipole_eV": -0.12}, "standard_errors": {"electron_barrier_eV": 0.2, "hole_barrier_eV": 0.2, "interface_dipole_eV": 0.2}, "definitions": {"electron_barrier_eV": "The substrate's conduction edge less the Fermi level.", "hole_barrier_eV": "The Fermi level less the substrate's valence edge.", "work_of_separation_J_per_m2": "The energy to part the interface into two relaxed slabs, with the film still strained.", "shortest_distance_across_A": "The shortest distance between an atom of the substrate and one of the film.", "interface_dipole_eV": "How far joining raises the film's levels against the substrate's, from where a common vacuum level puts them.", "standard_errors": "Rough allowances for tied endings, a field in a slab, charge in r²SCAN's bands or a semimetal's gap on the k-mesh. They aren't statistical, and leave out the method's own error."}, "search": ["the learned potential PET-MAD, with D3's dispersion, relaxed 48 placings of 6 pairs of endings, and has a work of separation of 2.21 J/m² for this one", "SrTiO₃ ends, before relaxing and in one cell of its face, in TiO₂, SrO at 2.0 Å", "NbSb₂ ends, before relaxing and in one cell of its face, in Nb, Sb at 0.6 Å, Sb at 2.2 Å, Nb at 2.8 Å"], "other_endings": ["in the same DFT with SrTiO₃ ending in SrO, TiO₂ at 2.0 Å, which ranks 0.78 J/m² behind: electron barrier 0.08 eV, hole barrier 3.26 eV, dipole +2.53 eV and work of separation 1.18 J/m², with a bare ionisation energy of 4.59 eV for SrTiO₃ and Nb–O nearest across (its joined cell's furthest atom, of O, moved 1.01 Å; less sure, for charge in r²SCAN's own bands, states deep in a bare slab's gap and the start of a reaction or of mixing)", "in the same DFT with SrTiO₃ ending in SrO, TiO₂ at 2.0 Å and NbSb₂ ending in Sb, Nb at 2.0 Å, Sb at 2.6 Å, which ranks 1.28 J/m² behind: electron barrier 1.66 eV, hole barrier 1.68 eV, dipole +1.81 eV and work of separation 0.58 J/m², with a bare ionisation energy of 4.59 eV for SrTiO₃, a bare work function of 4.73 eV for NbSb₂ and Sb–O nearest across (its joined cell's furthest atom, of O, moved 0.80 Å; less sure, for states deep in a bare slab's gap, a rearranged bare slab and the start of a reaction or of mixing)"], "bonding": "shortest distance across 2.09 Å (Nb–O, the film's atom first); contacts within 1.17 times their covalent radii and 0.7 Å of both atoms' shortest: Nb–O 10.9 per nm² at 2.09–2.37 Å, Nb–Ti 4.4 per nm² at 2.60–2.78 Å, Sb–Ti 5.5 per nm² at 2.83–3.44 Å", "structure": {"cell_A": [[3.902, 3.902, 0.0], [-11.706, 11.706, 0.0], [0.0, 0.0, 46.08]], "symbols": "Sr O Ti O O Sr O Ti O O Sr O Ti O O Sr O Ti O O Sr O Ti O O Sr O Ti O O Sr O Ti O O Sr O Ti O O Sr O Ti O O Sr O Ti O O Sr O Ti O O Sr O Ti O O Sr O Ti O O Sr O Ti O O Sr O Ti O O Sr O Ti O O Sr O Ti O O Sr O Ti O O Sr O Ti O O Sr O Ti O O Sr O Ti O O Sr O Ti O O Sr O Ti O O Sr O Ti O O Sr O Ti O O Sr O Ti O O Sr O Ti O O Sr O Ti O O Sr O Ti O O Sr O Ti O O Sb Sb Nb Sb Sb Nb Sb Sb Nb Sb Sb Nb Sb Sb Nb Sb Sb Nb Sb Sb Nb Sb Sb Nb Sb Sb Nb Sb Sb Nb Sb Sb Nb Sb Sb Nb Sb Sb Nb Sb Sb Nb Sb Sb Nb Sb Sb Nb Sb Sb Nb Sb Sb Nb Sb Sb Nb Sb Sb Nb", "substrate_atoms": 150, "positions_from_the_learned_potential_A": [[-7.8, 7.81, 7.0], [-5.86, 9.75, 6.79], [-5.85, 9.76, 8.69], [-7.81, 9.75, 8.74], [-5.85, 7.8, 8.73], [-7.8, 7.8, 10.74], [-5.85, 9.75, 10.7], [-5.85, 9.76, 12.64], [-7.8, 9.76, 12.64], [-5.85, 7.8, 12.64], [-7.8, 7.8, 14.59], [-5.85, 9.76, 14.59], [-5.85, 9.76, 16.54], [-7.8, 9.76, 16.54], [-5.85, 7.8, 16.54], [-7.8, 7.8, 18.49], [-5.85, 9.76, 18.49], [-5.84, 9.75, 20.39], [-7.78, 9.76, 20.4], [-5.85, 7.81, 20.54], [-3.9, 11.67, 22.31], [-5.82, 9.97, 22.4], [-5.88, 9.64, 24.26], [-7.72, 10.08, 24.57], [-5.88, 7.83, 24.03], [-7.8, 11.71, 7.0], [-5.86, 13.65, 6.79], [-9.75, 9.76, 8.69], [-7.81, 13.65, 8.74], [-5.85, 11.7, 8.73], [-7.8, 11.71, 10.74], [-5.85, 13.66, 10.7], [-5.85, 13.66, 12.64], [-7.8, 13.66, 12.64], [-5.85, 11.71, 12.64], [-7.8, 11.71, 14.59], [-5.85, 13.66, 14.59], [-5.85, 13.66, 16.54], [-7.8, 13.66, 16.54], [-5.85, 11.71, 16.54], [-7.8, 11.71, 18.49], [-5.85, 13.66, 18.49], [-9.72, 9.78, 20.36], [-7.78, 13.68, 20.55], [-5.84, 11.75, 20.43], [-7.69, 11.73, 22.31], [-9.47, 9.86, 22.47], [-9.69, 9.9, 24.27], [-7.73, 13.78, 23.86], [-5.97, 11.94, 24.52], [-3.9, 3.9, 7.0], [-1.95, 5.85, 6.79], [-1.95, 5.85, 8.69], [-3.9, 5.85, 8.74], [-1.95, 3.9, 8.73], [-3.9, 3.9, 10.74], [-1.95, 5.85, 10.7], [-1.95, 5.85, 12.64], [-3.9, 5.85, 12.64], [-1.95, 3.9, 12.64], [-3.9, 3.9, 14.59], [-1.95, 5.85, 14.59], [-1.95, 5.85, 16.54], [-3.9, 5.85, 16.54], [-1.95, 3.9, 16.54], [-3.9, 3.9, 18.49], [-1.95, 5.85, 18.49], [-1.98, 5.84, 20.39], [-3.92, 5.86, 20.44], [-1.98, 3.9, 20.41], [-0.08, 7.79, 22.41], [-2.12, 5.79, 22.48], [-1.95, 5.74, 24.35], [-3.96, 5.54, 24.52], [-1.8, 3.78, 24.53], [-3.9, 7.81, 7.0], [-1.95, 9.75, 6.79], [-5.85, 5.85, 8.69], [-3.9, 9.75, 8.74], [-1.95, 7.8, 8.73], [-3.9, 7.8, 10.74], [-1.95, 9.75, 10.7], [-1.95, 9.76, 12.64], [-3.9, 9.76, 12.64], [-1.95, 7.8, 12.64], [-3.9, 7.8, 14.59], [-1.95, 9.76, 14.59], [-1.95, 9.76, 16.54], [-3.9, 9.76, 16.54], [-1.95, 7.8, 16.54], [-3.9, 7.8, 18.49], [-1.95, 9.76, 18.49], [-1.95, 9.73, 20.44], [-3.9, 9.76, 20.44], [-1.95, 7.77, 20.44], [-3.88, 7.77, 22.36], [-2.0, 9.6, 22.41], [-2.0, 9.8, 24.37], [-3.95, 9.83, 24.51], [-2.0, 7.73, 24.54], [-11.7, 11.71, 7.0], [-9.76, 13.65, 6.79], [1.95, 1.95, 8.69], [-0.0, 1.95, 8.74], [-9.76, 11.7, 8.73], [-11.7, 11.71, 10.74], [-9.76, 13.66, 10.7], [1.95, 1.95, 12.64], [0.0, 1.95, 12.64], [-9.76, 11.71, 12.64], [0.0, 0.0, 14.59], [1.95, 1.95, 14.59], [1.95, 1.95, 16.54], [0.0, 1.95, 16.54], [-9.76, 11.71, 16.54], [0.0, 0.0, 18.49], [1.95, 1.95, 18.49], [1.93, 1.95, 20.4], [-0.01, 1.95, 20.33], [-9.72, 11.7, 20.38], [-0.01, 0.04, 22.23], [1.7, 1.76, 22.36], [-9.48, 13.74, 24.15], [-0.36, 1.69, 25.17], [-9.83, 11.86, 24.68], [0.0, 3.9, 7.0], [1.95, 5.85, 6.79], [-1.95, 1.95, 8.69], [-0.0, 5.85, 8.74], [1.95, 3.9, 8.73], [0.0, 3.9, 10.74], [1.95, 5.85, 10.7], [1.95, 5.85, 12.64], [0.0, 5.85, 12.64], [1.95, 3.9, 12.64], [0.0, 3.9, 14.59], [1.95, 5.85, 14.59], [1.95, 5.85, 16.54], [0.0, 5.85, 16.54], [1.95, 3.9, 16.54], [0.0, 3.9, 18.49], [1.95, 5.85, 18.49], [-1.96, 1.97, 20.4], [-0.01, 5.83, 20.54], [1.95, 3.89, 20.49], [-0.06, 3.89, 22.31], [-1.75, 2.06, 22.39], [1.8, 5.69, 24.23], [-0.04, 5.87, 24.16], [1.82, 3.83, 23.99], [-4.9, 11.89, 39.29], [-9.34, 10.8, 38.6], [-8.25, 9.08, 36.61], [-6.92, 11.75, 36.03], [-9.53, 10.43, 34.39], [-5.07, 11.54, 33.79], [-7.05, 11.49, 31.76], [-8.28, 9.0, 31.3], [-6.45, 12.78, 29.27], [-9.0, 11.52, 28.58], [-8.41, 8.75, 27.19], [-6.92, 11.26, 26.31], [-8.02, 13.45, 39.29], [3.14, 4.56, 38.6], [-7.47, 14.55, 36.61], [-10.04, 13.31, 36.03], [2.96, 4.19, 34.39], [-8.19, 13.11, 33.79], [-10.18, 13.06, 31.76], [-7.5, 14.47, 31.3], [2.23, 2.67, 29.26], [-0.33, 1.47, 28.83], [-7.79, 14.06, 26.95], [1.17, 1.21, 26.48], [0.57, 3.31, 39.29], [0.02, 6.12, 38.6], [1.11, 4.4, 36.61], [-1.46, 3.16, 36.03], [-0.16, 5.75, 34.39], [0.39, 2.96, 33.79], [-1.59, 2.91, 31.76], [1.09, 4.32, 31.3], [-0.86, 4.27, 29.28], [0.45, 6.95, 28.61], [1.09, 4.15, 27.1], [-1.39, 2.99, 26.54], [-2.56, 4.87, 39.29], [-3.1, 7.68, 38.6], [-2.01, 5.96, 36.61], [-4.58, 4.72, 36.03], [-3.28, 7.31, 34.39], [-2.73, 4.52, 33.79], [-0.81, 8.37, 31.76], [-2.03, 5.88, 31.3], [-4.05, 5.81, 29.26], [-2.68, 8.47, 28.66], [-2.12, 5.71, 27.22], [-0.82, 8.33, 26.27], [-5.68, 6.43, 39.29], [-6.22, 9.24, 38.6], [-5.13, 7.52, 36.61], [-3.8, 10.19, 36.03], [-6.4, 8.87, 34.39], [-5.85, 6.08, 33.79], [-3.93, 9.93, 31.76], [-5.15, 7.44, 31.3], [-7.13, 7.36, 29.28], [-5.85, 10.05, 28.76], [-5.32, 7.21, 27.01], [-4.04, 9.88, 26.6]], "relaxed_positions_A": [[-7.8, 7.81, 7.0], [-5.86, 9.75, 6.79], [-5.85, 9.76, 8.69], [-7.81, 9.75, 8.74], [-5.85, 7.8, 8.73], [-7.8, 7.8, 10.74], [-5.85, 9.75, 10.7], [-5.85, 9.76, 12.64], [-7.8, 9.76, 12.64], [-5.85, 7.8, 12.64], [-7.8, 7.8, 14.59], [-5.85, 9.76, 14.59], [-5.85, 9.76, 16.54], [-7.8, 9.76, 16.54], [-5.85, 7.8, 16.54], [-7.8, 7.8, 18.49], [-5.85, 9.76, 18.49], [-5.85, 9.76, 20.43], [-7.79, 9.77, 20.41], [-5.86, 7.82, 20.53], [-3.9, 11.67, 22.35], [-5.83, 9.96, 22.4], [-5.87, 9.65, 24.28], [-7.77, 10.07, 24.57], [-5.86, 7.83, 24.04], [-7.8, 11.71, 7.0], [-5.86, 13.65, 6.79], [-9.75, 9.76, 8.69], [-7.81, 13.65, 8.74], [-5.85, 11.7, 8.73], [-7.8, 11.71, 10.74], [-5.85, 13.66, 10.7], [-5.85, 13.66, 12.64], [-7.8, 13.66, 12.64], [-5.85, 11.71, 12.64], [-7.8, 11.71, 14.59], [-5.85, 13.66, 14.59], [-5.85, 13.66, 16.54], [-7.8, 13.66, 16.54], [-5.85, 11.71, 16.54], [-7.8, 11.71, 18.49], [-5.85, 13.66, 18.49], [-9.72, 9.77, 20.4], [-7.8, 13.67, 20.56], [-5.84, 11.75, 20.43], [-7.72, 11.74, 22.38], [-9.5, 9.84, 22.48], [-9.74, 9.91, 24.31], [-7.78, 13.85, 23.87], [-6.03, 11.91, 24.5], [-3.9, 3.9, 7.0], [-1.95, 5.85, 6.79], [-1.95, 5.85, 8.69], [-3.9, 5.85, 8.74], [-1.95, 3.9, 8.73], [-3.9, 3.9, 10.74], [-1.95, 5.85, 10.7], [-1.95, 5.85, 12.64], [-3.9, 5.85, 12.64], [-1.95, 3.9, 12.64], [-3.9, 3.9, 14.59], [-1.95, 5.85, 14.59], [-1.95, 5.85, 16.54], [-3.9, 5.85, 16.54], [-1.95, 3.9, 16.54], [-3.9, 3.9, 18.49], [-1.95, 5.85, 18.49], [-1.97, 5.85, 20.4], [-3.9, 5.88, 20.49], [-2.01, 3.91, 20.39], [-0.06, 7.79, 22.34], [-1.93, 5.79, 22.48], [-1.94, 5.69, 24.37], [-3.89, 5.46, 24.41], [-1.52, 3.85, 24.48], [-3.9, 7.81, 7.0], [-1.95, 9.75, 6.79], [-5.85, 5.85, 8.69], [-3.9, 9.75, 8.74], [-1.95, 7.8, 8.73], [-3.9, 7.8, 10.74], [-1.95, 9.75, 10.7], [-1.95, 9.76, 12.64], [-3.9, 9.76, 12.64], [-1.95, 7.8, 12.64], [-3.9, 7.8, 14.59], [-1.95, 9.76, 14.59], [-1.95, 9.76, 16.54], [-3.9, 9.76, 16.54], [-1.95, 7.8, 16.54], [-3.9, 7.8, 18.49], [-1.95, 9.76, 18.49], [-1.96, 9.75, 20.46], [-3.9, 9.76, 20.44], [-1.94, 7.78, 20.44], [-3.86, 7.78, 22.39], [-2.0, 9.63, 22.41], [-1.98, 9.78, 24.37], [-3.94, 9.84, 24.48], [-2.09, 7.76, 24.49], [-11.7, 11.71, 7.0], [-9.76, 13.65, 6.79], [1.95, 1.95, 8.69], [-0.0, 1.95, 8.74], [-9.76, 11.7, 8.73], [-11.7, 11.71, 10.74], [-9.76, 13.66, 10.7], [1.95, 1.95, 12.64], [0.0, 1.95, 12.64], [-9.76, 11.71, 12.64], [0.0, 0.0, 14.59], [1.95, 1.95, 14.59], [1.95, 1.95, 16.54], [0.0, 1.95, 16.54], [-9.76, 11.71, 16.54], [0.0, 0.0, 18.49], [1.95, 1.95, 18.49], [1.95, 1.94, 20.42], [-0.03, 1.98, 20.36], [-9.76, 11.7, 20.39], [-0.01, 0.07, 22.25], [1.68, 1.83, 22.35], [-9.55, 13.81, 24.17], [-0.34, 1.62, 25.17], [-9.85, 11.89, 24.53], [0.0, 3.9, 7.0], [1.95, 5.85, 6.79], [-1.95, 1.95, 8.69], [-0.0, 5.85, 8.74], [1.95, 3.9, 8.73], [0.0, 3.9, 10.74], [1.95, 5.85, 10.7], [1.95, 5.85, 12.64], [0.0, 5.85, 12.64], [1.95, 3.9, 12.64], [0.0, 3.9, 14.59], [1.95, 5.85, 14.59], [1.95, 5.85, 16.54], [0.0, 5.85, 16.54], [1.95, 3.9, 16.54], [0.0, 3.9, 18.49], [1.95, 5.85, 18.49], [-1.97, 1.96, 20.4], [-0.01, 5.82, 20.46], [1.95, 3.9, 20.48], [-0.07, 3.86, 22.23], [-1.91, 2.09, 22.4], [1.78, 5.75, 24.3], [-0.03, 6.33, 24.58], [1.66, 3.9, 24.02], [-4.84, 11.76, 39.3], [-9.29, 10.68, 38.61], [-8.2, 8.96, 36.62], [-6.87, 11.62, 36.03], [-9.47, 10.3, 34.4], [-5.02, 11.42, 33.8], [-7.0, 11.37, 31.77], [-8.22, 8.87, 31.31], [-6.39, 12.66, 29.28], [-8.94, 11.42, 28.56], [-8.35, 8.64, 27.19], [-6.91, 11.22, 26.33], [-7.97, 13.32, 39.3], [3.2, 4.43, 38.61], [-7.42, 14.42, 36.62], [-9.99, 13.18, 36.03], [3.01, 4.06, 34.4], [-8.14, 12.98, 33.8], [-10.12, 12.93, 31.77], [-7.44, 14.34, 31.31], [2.29, 2.6, 29.26], [-0.27, 1.38, 28.83], [-7.73, 13.93, 26.93], [1.23, 1.08, 26.46], [0.62, 3.18, 39.3], [0.07, 5.99, 38.61], [1.17, 4.27, 36.62], [-1.41, 3.03, 36.03], [-0.11, 5.62, 34.4], [0.44, 2.83, 33.8], [-1.54, 2.78, 31.77], [1.14, 4.19, 31.31], [-0.8, 4.15, 29.3], [0.52, 6.83, 28.61], [1.15, 4.08, 27.12], [-1.32, 2.89, 26.54], [-2.5, 4.74, 39.3], [-3.05, 7.55, 38.61], [-1.96, 5.83, 36.62], [-4.53, 4.6, 36.03], [-3.23, 7.18, 34.4], [-2.68, 4.39, 33.8], [-0.76, 8.24, 31.77], [-1.98, 5.75, 31.31], [-4.0, 5.69, 29.26], [-2.59, 8.33, 28.58], [-2.1, 5.57, 27.19], [-0.74, 8.04, 26.06], [-5.63, 6.3, 39.3], [-6.17, 9.12, 38.61], [-5.08, 7.4, 36.62], [-3.75, 10.06, 36.03], [-6.35, 8.74, 34.4], [-5.8, 5.95, 33.8], [-3.88, 9.8, 31.77], [-5.1, 7.31, 31.31], [-7.09, 7.22, 29.28], [-5.79, 9.92, 28.74], [-5.27, 7.07, 27.02], [-4.0, 9.81, 26.58]], "largest_force_eV_per_A": 0.059}, "notes_on_the_results": {"warnings": ["The Fermi level has reached r²SCAN's own conduction band, whose carriers hold it back, so the barriers are less sure. The edges are read just behind the relaxed atoms.", "NbSb₂ has few states at its Fermi level, which its faces, strain or doping can therefore move, and it's calculated without spin–orbit coupling.", "The crystals have begun to react or mix, and the values include that. These atoms have lost at least half of their shortest bonds to their own crystal, and are bonded to the other: 1 O of SrTiO₃ (from Ti to Nb)."]}, "run_times": ["structure search with the learned potential PET-MAD and D3 (210 atoms): 534 s on 16 vCPUs (AMD EPYC).", "r²SCAN+rVV10 potentials and edges of a bulk crystal in our DFT code (5 atoms): 4 s on 16 vCPUs (AMD EPYC).", "HSE06 band edges of a bulk crystal in our DFT code (5 atoms): 5 s on 16 vCPUs (Intel Xeon).", "r²SCAN+rVV10 relaxation of a slab in our DFT code, 8 runs (60 to 210 atoms): 122 to 4,143 s each on 16 vCPUs (Intel Xeon).", "r²SCAN+rVV10 single point of a slab in our DFT code, 5 runs (150 to 210 atoms): 85 to 1,117 s each on 60 vCPUs (AMD EPYC, Intel Xeon).", "r²SCAN+rVV10 single point of a slab in our DFT code, 3 runs (60 to 150 atoms): 77 to 170 s each on 16 vCPUs (Intel Xeon)."]}